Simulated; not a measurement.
{"material": "F-43m BeS(110) on Aea2 Si₂CN₄(100)", "family": "junctions of semiconductors and insulators", "design": {"substrate": "Si2CN4", "film": "BeS", "fit": 1}, "method": "One abrupt interface between two stoichiometric slabs in vacuum, at 0 K, with the film strained to the substrate. Indices are on the axes of each space group's standard setting. Each crystal was relaxed beforehand in r²SCAN+rVV10 in VASP. The learned potential PET-MAD ranked its faces and endings, and with D3 chose the arrangement, and but for magnetic metals and some other magnets set the film's thinning and inner displacements and each slab's far face, which DFT holds as they are. r²SCAN+rVV10 in our DFT code (PAW, 480 eV, dipole correction) relaxed up to 6 Å on each side of the interface, and the same atoms of each slab alone, for up to three pairs of endings. The values are those of the pair with the highest work of separation less the cost of its two cuts, which is the potential's less what the bare slabs gain in DFT. Band edges are those of the unstrained bulk crystals in HSE06, plus any spin–orbit shift from r²SCAN in VASP, lined up by the atoms' potentials in each slab's middle, and followed to the interface along any field there.", "check_against_measurements": {"summary": "The valence offsets were compared with published measurements on 103 pairs, whatever face was measured, and the conduction offsets on 40, many of them derived from measured gaps. They were 0.91 and 0.93 eV off (root mean square). Half of the valence offsets were within 0.38 eV, but 19 missed by over 1 eV, and the worst by 3.9 eV. Sorted afterwards, those with a face that is said to be made neutral by a partly filled plane, or with a warning of a field, did no better than predicting no change, and those with a gap of over 6 eV were about 1.2 eV off. The work and the dipole are unchecked. About a fifth of the library was added after this comparison: most of its magnets, ordered alloys and semimetals, every crystal of over 24 atoms, and those with Pr, Nd or a noble gas.", "properties": {"valence offset": {"bar": "missed, with a mean error in a change of 0.92 eV, against a bar of 0.35 and 1.76 for predicting no change", "least_change_taken_as_resolved": "0.95 eV"}, "conduction offset": {"bar": "missed, with a mean error in a change of 0.70 eV, against a bar of 0.35 and 1.42 for predicting no change", "least_change_taken_as_resolved": "0.95 eV"}}}, "known_limit": "Our DFT code often warns that a k-mesh, which is shifted off Γ, lacks the crystal's symmetry. For 107 bulk crystals with that warning, the HSE06 gaps were within 0.1 eV of VASP's. Its effect on the slabs is untested.", "warnings": ["Nothing tests how far the two crystals would react in time, or whether this interface could be grown. Other faces, endings or oxygen contents can give very different values."], "substrate": {"formula": "Si2CN4", "space_group": "Aea2", "lattice_lengths_A": [5.447, 13.937, 4.835], "face": "(100)", "cells_in_the_ending": 1, "outer_planes_before_relaxing": "SiN, CN₂ at 0.7 Å, SiN at 1.3 Å, SiN at 2.8 Å", "on_the_relaxed_bare_face": "each element's outermost atom lies at a depth of 0.0 Å for N, 0.4 Å for C and 0.5 Å for Si", "hse06_gap_eV": 5.77, "r2scan_rvv10_gap_without_spin_orbit_coupling_eV": 4.9, "spin_orbit_coupling_included": false, "bare_ionisation_energy_eV": 7.69, "bare_electron_affinity_eV": 1.92}, "film": {"formula": "BeS", "space_group": "F-43m", "lattice_lengths_A": [4.865, 4.865, 4.865], "face": "(110)", "cells_in_the_ending": 1, "outer_planes_before_relaxing": "BeS, BeS at 1.7 Å", "on_the_relaxed_bare_face": "each element's outermost atom lies at a depth of 0.0 Å for S and 0.5 Å for Be", "note": "The lattice lengths are the unstrained crystal's, and the bare levels the strained film's.", "hse06_gap_eV": 4.08, "r2scan_rvv10_gap_without_spin_orbit_coupling_eV": 3.53, "spin_orbit_coupling_included": false, "bare_ionisation_energy_eV": 7.19, "bare_electron_affinity_eV": 3.11}, "fit": "4 cells of BeS(110) on 2 of Si₂CN₄(100), with [001] along [001], in 67.4 Å² and 186 atoms; the film is strained by +1.3% and −0.6% in the plane and +0.2% along its normal", "values": {"valence_offset_eV": 0.45, "conduction_offset_eV": -1.24, "work_of_separation_J_per_m2": 0.91, "shortest_distance_across_A": 1.62, "interface_dipole_eV": -0.05, "alignment": "straddling (type I), with the lower conduction edge in BeS and the higher valence edge in BeS"}, "standard_errors": {}, "definitions": {"valence_offset_eV": "The film's valence edge less the substrate's.", "conduction_offset_eV": "The film's conduction edge less the substrate's.", "work_of_separation_J_per_m2": "The energy to part the interface into two relaxed slabs, with the film still strained.", "shortest_distance_across_A": "The shortest distance between an atom of the substrate and one of the film.", "interface_dipole_eV": "How far joining raises the film's levels against the substrate's, from where a common vacuum level puts them."}, "search": ["the learned potential PET-MAD, with D3's dispersion, relaxed 32 placings, and has a work of separation of 0.98 J/m² for this one", "Si₂CN₄ ends, before relaxing and in one cell of its face, in SiN, CN₂ at 0.7 Å, SiN at 1.3 Å, SiN at 2.8 Å", "BeS ends, before relaxing and in one cell of its face, in BeS, BeS at 1.7 Å"], "other_endings": [], "bonding": "shortest distance across 1.62 Å (Be–N, the film's atom first); contacts within 1.17 times their covalent radii and 0.7 Å of both atoms' shortest: Be–N 4.5 per nm² at 1.62–1.82 Å, S–Si 3.0 per nm² at 2.16–2.26 Å", "structure": {"cell_A": [[4.835, 0.0, 0.0], [0.0, 13.937, 0.0], [0.0, 0.0, 50.4]], "symbols": "N Si N C N Si N N Si N C N Si N N Si N C N Si N N Si N C N Si N N Si N C N Si N N Si N C N Si N N Si N C N Si N N Si N C N Si N N Si N C N Si N N Si N C N Si N N Si N C N Si N N Si N C N Si N N Si N C N Si N N Si N C N Si N Be S Be S Be S Be S Be S Be S Be S Be S Be S Be S Be S Be S Be S Be S Be S Be S Be S Be S Be S Be S Be S Be S Be S Be S Be S Be S Be S Be S Be S Be S Be S Be S Be S Be S Be S Be S Be S Be S Be S Be S Be S Be S Be S Be S", "substrate_atoms": 98, "positions_from_the_learned_potential_A": [[4.1, 2.68, 7.01], [2.61, 2.33, 7.51], [1.89, 0.84, 7.44], [2.13, 13.57, 7.47], [4.68, 5.42, 7.5], [4.81, 3.79, 8.03], [1.66, 3.5, 8.31], [4.1, 3.74, 9.64], [2.42, 4.1, 9.76], [2.15, 5.76, 9.95], [4.62, 13.9, 10.25], [4.61, 1.13, 10.53], [0.0, 2.79, 10.87], [1.67, 3.19, 11.03], [4.1, 3.17, 12.38], [2.42, 2.82, 12.54], [2.14, 1.2, 12.92], [2.18, 0.0, 13.06], [4.56, 5.77, 13.2], [0.01, 4.15, 13.59], [1.68, 3.8, 13.74], [4.1, 3.8, 15.11], [2.42, 4.15, 15.26], [2.14, 5.77, 15.64], [4.59, 0.0, 15.79], [4.56, 1.2, 15.93], [0.01, 2.82, 16.31], [1.68, 3.17, 16.47], [4.1, 3.17, 17.83], [2.42, 2.82, 17.98], [2.14, 1.2, 18.37], [2.18, 0.0, 18.51], [4.56, 5.77, 18.65], [0.01, 4.15, 19.04], [1.68, 3.8, 19.19], [3.99, 3.8, 20.53], [2.31, 4.1, 20.75], [2.03, 5.71, 21.22], [4.59, 13.9, 21.17], [4.4, 1.15, 21.27], [4.61, 2.76, 21.72], [1.44, 3.09, 21.88], [3.69, 3.16, 23.19], [2.1, 2.42, 23.33], [2.23, 0.69, 23.18], [2.66, 13.54, 23.46], [0.38, 5.55, 24.53], [4.57, 3.84, 24.5], [1.06, 2.8, 24.64], [1.68, 9.65, 7.01], [0.19, 9.3, 7.51], [4.3, 7.8, 7.44], [4.55, 6.6, 7.47], [2.27, 12.39, 7.5], [2.4, 10.76, 8.03], [4.08, 10.46, 8.31], [1.68, 10.71, 9.64], [0.0, 11.07, 9.76], [4.56, 12.73, 9.95], [2.2, 6.93, 10.25], [2.19, 8.1, 10.53], [2.42, 9.76, 10.87], [4.09, 10.16, 11.03], [1.68, 10.14, 12.38], [0.01, 9.78, 12.54], [4.56, 8.16, 12.92], [4.59, 6.97, 13.06], [2.14, 12.74, 13.2], [2.42, 11.12, 13.59], [4.1, 10.77, 13.74], [1.68, 10.77, 15.11], [0.01, 11.12, 15.26], [4.56, 12.74, 15.64], [2.18, 6.97, 15.79], [2.14, 8.16, 15.93], [2.42, 9.78, 16.31], [4.1, 10.14, 16.47], [1.68, 10.14, 17.83], [0.01, 9.78, 17.98], [4.56, 8.16, 18.37], [4.59, 6.97, 18.51], [2.14, 12.74, 18.65], [2.42, 11.12, 19.04], [4.1, 10.77, 19.19], [1.79, 10.73, 20.57], [0.11, 11.08, 20.69], [4.72, 12.71, 21.07], [2.24, 6.89, 21.16], [2.38, 8.09, 21.1], [2.64, 9.67, 21.65], [4.32, 10.0, 21.88], [2.0, 9.89, 23.23], [0.35, 9.42, 23.29], [0.18, 7.65, 23.29], [0.24, 6.62, 23.88], [3.13, 12.43, 23.68], [3.06, 10.84, 24.31], [4.51, 10.03, 24.7], [1.64, 5.99, 42.9], [2.56, 7.73, 43.39], [3.71, 7.73, 41.64], [0.08, 5.99, 41.58], [1.3, 5.99, 39.85], [2.51, 7.73, 39.88], [3.71, 7.73, 38.16], [0.08, 5.99, 38.16], [1.3, 5.99, 36.43], [2.5, 7.73, 36.43], [3.71, 7.73, 34.71], [0.08, 5.99, 34.71], [1.3, 5.99, 32.99], [2.5, 7.73, 32.99], [3.71, 7.73, 31.27], [0.08, 5.99, 31.27], [1.3, 6.01, 29.53], [2.47, 7.73, 29.54], [3.48, 7.73, 27.68], [0.13, 6.03, 27.78], [1.31, 6.04, 25.99], [2.25, 7.84, 25.95], [1.64, 9.47, 42.9], [2.56, 11.22, 43.39], [3.71, 11.22, 41.64], [0.08, 9.48, 41.58], [1.3, 9.48, 39.85], [2.51, 11.22, 39.88], [3.71, 11.22, 38.16], [0.08, 9.48, 38.16], [1.3, 9.48, 36.43], [2.5, 11.22, 36.43], [3.71, 11.22, 34.71], [0.08, 9.48, 34.71], [1.3, 9.48, 32.99], [2.5, 11.22, 32.99], [3.71, 11.22, 31.27], [0.08, 9.48, 31.27], [1.24, 9.44, 29.52], [2.44, 11.21, 29.57], [3.63, 11.18, 27.89], [4.72, 9.44, 27.87], [0.68, 9.57, 25.99], [2.17, 11.17, 26.25], [1.64, 12.96, 42.9], [2.56, 0.76, 43.39], [3.71, 0.76, 41.64], [0.08, 12.96, 41.58], [1.3, 12.96, 39.85], [2.51, 0.77, 39.88], [3.71, 0.77, 38.16], [0.08, 12.96, 38.16], [1.3, 12.96, 36.43], [2.5, 0.77, 36.43], [3.71, 0.77, 34.71], [0.08, 12.96, 34.71], [1.3, 12.96, 32.99], [2.5, 0.77, 32.99], [3.71, 0.77, 31.27], [0.08, 12.96, 31.27], [1.3, 12.97, 29.6], [2.52, 0.77, 29.59], [3.79, 0.82, 27.91], [0.03, 12.94, 27.9], [1.52, 13.1, 26.56], [2.7, 0.71, 26.2], [1.64, 2.51, 42.9], [2.56, 4.25, 43.39], [3.71, 4.25, 41.64], [0.08, 2.51, 41.58], [1.3, 2.51, 39.85], [2.51, 4.25, 39.88], [3.71, 4.25, 38.16], [0.08, 2.51, 38.16], [1.3, 2.51, 36.43], [2.5, 4.25, 36.43], [3.71, 4.25, 34.71], [0.08, 2.51, 34.71], [1.3, 2.51, 32.99], [2.5, 4.25, 32.99], [3.71, 4.25, 31.27], [0.08, 2.51, 31.27], [1.36, 2.52, 29.58], [2.55, 4.27, 29.52], [3.94, 4.25, 27.9], [0.26, 2.5, 27.83], [1.64, 2.47, 26.11], [3.01, 4.19, 26.07]], "relaxed_positions_A": [[4.1, 2.68, 7.01], [2.61, 2.33, 7.51], [1.89, 0.84, 7.44], [2.13, 13.57, 7.47], [4.68, 5.42, 7.5], [4.81, 3.79, 8.03], [1.66, 3.5, 8.31], [4.1, 3.74, 9.64], [2.42, 4.1, 9.76], [2.15, 5.76, 9.95], [4.62, 13.9, 10.25], [4.61, 1.13, 10.53], [0.0, 2.79, 10.87], [1.67, 3.19, 11.03], [4.1, 3.17, 12.38], [2.42, 2.82, 12.54], [2.14, 1.2, 12.92], [2.18, 0.0, 13.06], [4.56, 5.77, 13.2], [0.01, 4.15, 13.59], [1.68, 3.8, 13.74], [4.1, 3.8, 15.11], [2.42, 4.15, 15.26], [2.14, 5.77, 15.64], [4.59, 0.0, 15.79], [4.56, 1.2, 15.93], [0.01, 2.82, 16.31], [1.68, 3.17, 16.47], [4.1, 3.17, 17.83], [2.42, 2.82, 17.98], [2.14, 1.2, 18.37], [2.18, 0.0, 18.51], [4.56, 5.77, 18.65], [0.01, 4.15, 19.04], [1.68, 3.8, 19.19], [3.99, 3.81, 20.53], [2.31, 4.1, 20.76], [2.01, 5.71, 21.22], [4.58, 13.9, 21.17], [4.39, 1.15, 21.27], [4.61, 2.77, 21.72], [1.44, 3.08, 21.88], [3.69, 3.16, 23.19], [2.1, 2.42, 23.33], [2.22, 0.7, 23.18], [2.65, 13.54, 23.44], [0.38, 5.54, 24.52], [4.56, 3.84, 24.49], [1.05, 2.8, 24.64], [1.68, 9.65, 7.01], [0.19, 9.3, 7.51], [4.3, 7.8, 7.44], [4.55, 6.6, 7.47], [2.27, 12.39, 7.5], [2.4, 10.76, 8.03], [4.08, 10.46, 8.31], [1.68, 10.71, 9.64], [0.0, 11.07, 9.76], [4.56, 12.73, 9.95], [2.2, 6.93, 10.25], [2.19, 8.1, 10.53], [2.42, 9.76, 10.87], [4.09, 10.16, 11.03], [1.68, 10.14, 12.38], [0.01, 9.78, 12.54], [4.56, 8.16, 12.92], [4.59, 6.97, 13.06], [2.14, 12.74, 13.2], [2.42, 11.12, 13.59], [4.1, 10.77, 13.74], [1.68, 10.77, 15.11], [0.01, 11.12, 15.26], [4.56, 12.74, 15.64], [2.18, 6.97, 15.79], [2.14, 8.16, 15.93], [2.42, 9.78, 16.31], [4.1, 10.14, 16.47], [1.68, 10.14, 17.83], [0.01, 9.78, 17.98], [4.56, 8.16, 18.37], [4.59, 6.97, 18.51], [2.14, 12.74, 18.65], [2.42, 11.12, 19.04], [4.1, 10.77, 19.19], [1.79, 10.73, 20.57], [0.11, 11.09, 20.69], [4.71, 12.71, 21.06], [2.24, 6.89, 21.16], [2.4, 8.09, 21.09], [2.64, 9.67, 21.66], [4.32, 10.01, 21.88], [2.0, 9.89, 23.24], [0.34, 9.42, 23.29], [0.2, 7.66, 23.3], [0.24, 6.61, 23.87], [3.1, 12.43, 23.66], [3.05, 10.84, 24.31], [4.51, 10.04, 24.7], [1.64, 5.99, 42.93], [2.57, 7.73, 43.41], [3.72, 7.73, 41.66], [0.09, 5.99, 41.61], [1.31, 5.99, 39.88], [2.51, 7.73, 39.91], [3.72, 7.73, 38.18], [0.09, 5.99, 38.18], [1.3, 5.99, 36.46], [2.5, 7.73, 36.46], [3.72, 7.73, 34.74], [0.09, 5.99, 34.74], [1.3, 5.99, 33.01], [2.5, 7.73, 33.01], [3.72, 7.73, 31.29], [0.09, 5.99, 31.29], [1.3, 6.0, 29.54], [2.48, 7.73, 29.56], [3.49, 7.72, 27.69], [0.15, 6.02, 27.79], [1.34, 6.02, 25.99], [2.26, 7.83, 25.96], [1.64, 9.47, 42.93], [2.57, 11.21, 43.41], [3.72, 11.22, 41.66], [0.09, 9.47, 41.61], [1.31, 9.47, 39.88], [2.51, 11.22, 39.91], [3.72, 11.22, 38.18], [0.09, 9.48, 38.18], [1.3, 9.47, 36.46], [2.5, 11.22, 36.46], [3.72, 11.22, 34.74], [0.09, 9.48, 34.74], [1.3, 9.47, 33.01], [2.5, 11.22, 33.01], [3.72, 11.22, 31.29], [0.09, 9.48, 31.29], [1.24, 9.44, 29.54], [2.44, 11.21, 29.6], [3.63, 11.18, 27.91], [4.73, 9.44, 27.88], [0.67, 9.57, 25.99], [2.17, 11.17, 26.26], [1.64, 12.96, 42.93], [2.57, 0.76, 43.41], [3.72, 0.76, 41.66], [0.09, 12.96, 41.61], [1.31, 12.96, 39.88], [2.51, 0.76, 39.91], [3.72, 0.76, 38.18], [0.09, 12.96, 38.18], [1.3, 12.96, 36.46], [2.5, 0.76, 36.46], [3.72, 0.76, 34.74], [0.09, 12.96, 34.74], [1.3, 12.96, 33.01], [2.5, 0.76, 33.01], [3.72, 0.76, 31.29], [0.09, 12.96, 31.29], [1.3, 12.97, 29.62], [2.53, 0.77, 29.61], [3.78, 0.82, 27.91], [0.03, 12.95, 27.92], [1.52, 13.09, 26.57], [2.69, 0.7, 26.2], [1.64, 2.5, 42.93], [2.57, 4.25, 43.41], [3.72, 4.25, 41.66], [0.09, 2.51, 41.61], [1.31, 2.51, 39.88], [2.51, 4.25, 39.91], [3.72, 4.25, 38.18], [0.09, 2.51, 38.18], [1.3, 2.51, 36.46], [2.5, 4.25, 36.46], [3.72, 4.25, 34.74], [0.09, 2.51, 34.74], [1.3, 2.51, 33.01], [2.5, 4.25, 33.01], [3.72, 4.25, 31.29], [0.09, 2.51, 31.29], [1.36, 2.52, 29.6], [2.56, 4.26, 29.54], [3.94, 4.25, 27.91], [0.26, 2.5, 27.85], [1.63, 2.46, 26.12], [3.0, 4.19, 26.09]], "largest_force_eV_per_A": 0.029}, "run_times": ["structure search with the learned potential PET-MAD and D3 (186 atoms): 608 s on 16 vCPUs (AMD EPYC).", "r²SCAN+rVV10 potentials and edges of a bulk crystal in our DFT code, 2 runs (2 to 14 atoms): 4 to 5 s each on 16 vCPUs (AMD EPYC).", "HSE06 band edges of a bulk crystal in our DFT code, 2 runs (2 to 14 atoms): 6 to 16 s each on 16 vCPUs (AMD EPYC).", "r²SCAN+rVV10 relaxation of a slab in our DFT code, 3 runs (88 to 186 atoms): 45 to 220 s each on 16 vCPUs (AMD EPYC).", "r²SCAN+rVV10 single point of a slab in our DFT code, 3 runs (88 to 186 atoms): 26 to 136 s each on 16 vCPUs (AMD EPYC)."]}